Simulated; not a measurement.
{"series": "N replaced by 3 F, on bare AlN(10-10)", "what_changes": "the coverage", "about": "These values are gathered from the members' own records, and the series may have further members that aren't given here. A pair of members is compared in the methods that have both. The methods disagree on it if two put it in opposite orders, each by more than any stated margin, and it's otherwise too close to tell if one is within that margin. Signs are counted likewise. A percentage is null where the mean size is within the margin. Agreement between methods doesn't show that they're right.", "quantities": [{"quantity": "the mean energy of N(surface) + 3 HF(g) → 3 F(surface) + NH₃(g), in eV", "methods_and_checks": ["r²SCAN+rVV10, on the lowest structures that a search on learned potentials and DFT's relaxations found. A mean or a change counts from the starting surface. RPBE, rev-vdW-DF2 and HSE06 are single points on the r²SCAN+rVV10 structures and lattice, and of those only rev-vdW-DF2 has dispersion. The cell keeps the untreated lattice, so a modified layer can be strained. Energies have no zero-point, thermal or spin–orbit terms, and none is a barrier. These values haven't been checked against measurements."], "members": [{"member": "1.1 per nm², or 1/6 for each (1×1) cell of the unreconstructed face", "note": "The added atoms lie on the surface, and break none of its back bonds. New bonds among the surface's own atoms: 1 Al–N.", "r²SCAN+rVV10": -7.07, "RPBE": -6.22, "rev-vdW-DF2": -6.53, "HSE06": -6.65}, {"member": "2.2 per nm², or 1/3 for each (1×1) cell of the unreconstructed face", "note": "The added atoms lie on the surface, and break none of its back bonds. New bonds among the surface's own atoms: 2 Al–N.", "r²SCAN+rVV10": -6.65, "RPBE": -5.82, "rev-vdW-DF2": -6.13, "HSE06": -6.2}, {"member": "3.2 per nm², or 1/2 for each (1×1) cell of the unreconstructed face", "note": "The added atoms lie on the surface, and break none of its back bonds. New bonds among the surface's own atoms: 3 Al–N.", "r²SCAN+rVV10": -6.21, "RPBE": -5.37, "rev-vdW-DF2": -5.7, "HSE06": -5.72}, {"member": "4.3 per nm², or 2/3 for each (1×1) cell of the unreconstructed face", "note": "Back bonds broken in the cell, besides those of the atoms that were exchanged: 2. Added atoms that lie beneath a neighbour: 1. Atoms other than H, N, O, S and halogens that lie over 1.2 Å from the starting places that they best match: 2 Al (up to 6.1 Å; 2 lifted by over 1.5 Å, and at most 2.2). New bonds among the surface's own atoms: 3 Al–N.", "r²SCAN+rVV10": -5.76, "RPBE": -4.95, "rev-vdW-DF2": -5.29, "HSE06": -5.31}, {"member": "6.5 per nm², or 1 for each (1×1) cell of the unreconstructed face", "note": "Back bonds broken in the cell, besides those of the atoms that were exchanged: 2. Added atoms that lie beneath a neighbour: 0. Atoms other than H, N, O, S and halogens that lie over 1.2 Å from the starting places that they best match: 4 Al (up to 3.7 Å; 3 lifted by over 1.5 Å, and at most 2.1). New bonds among the surface's own atoms: 3 Al–N.", "r²SCAN+rVV10": -5.27, "RPBE": -4.29, "rev-vdW-DF2": -4.76, "HSE06": -4.75}], "agreement": {"margin": 0.03, "all methods": {"on_each_member's_sign": {"agree": 5, "disagree": 0}, "on_each_pair's_order": {"agree": 10, "disagree": 0}}, "RPBE against r²SCAN+rVV10": {"on_each_member's_sign": {"agree": 5, "disagree": 0}, "on_each_pair's_order": {"agree": 10, "disagree": 0}, "mean_difference": 0.862, "mean_absolute_difference_as_percent_of_the_mean_size": 13.9, "mean_absolute_difference_in_changes_between_members_as_percent_of_their_mean_size": 8.0}, "rev-vdW-DF2 against r²SCAN+rVV10": {"on_each_member's_sign": {"agree": 5, "disagree": 0}, "on_each_pair's_order": {"agree": 10, "disagree": 0}, "mean_difference": 0.51, "mean_absolute_difference_as_percent_of_the_mean_size": 8.2, "mean_absolute_difference_in_changes_between_members_as_percent_of_their_mean_size": 3.3}, "HSE06 against r²SCAN+rVV10": {"on_each_member's_sign": {"agree": 5, "disagree": 0}, "on_each_pair's_order": {"agree": 10, "disagree": 0}, "mean_difference": 0.466, "mean_absolute_difference_as_percent_of_the_mean_size": 7.5, "mean_absolute_difference_in_changes_between_members_as_percent_of_their_mean_size": 5.3}}}, {"quantity": "the rise of the vacuum level over the slab's inside, in eV", "methods_and_checks": [{"for": ["1.1 per nm², or 1/6 for each (1×1) cell of the unreconstructed face", "2.2 per nm², or 1/3 for each (1×1) cell of the unreconstructed face", "3.2 per nm², or 1/2 for each (1×1) cell of the unreconstructed face"], "about": "r²SCAN+rVV10, on the lowest structures that a search on learned potentials and DFT's relaxations found. A mean or a change counts from the starting surface. RPBE, rev-vdW-DF2 and HSE06 are single points on the r²SCAN+rVV10 structures and lattice, and of those only rev-vdW-DF2 has dispersion. The cell keeps the untreated lattice, so a modified layer can be strained. Energies have no zero-point, thermal or spin–orbit terms, and none is a barrier. These values haven't been checked against measurements."}, {"for": ["4.3 per nm², or 2/3 for each (1×1) cell of the unreconstructed face", "6.5 per nm², or 1 for each (1×1) cell of the unreconstructed face"], "about": "r²SCAN+rVV10, on the lowest structures that a search on learned potentials and DFT's relaxations found. A mean or a change counts from the starting surface. RPBE, rev-vdW-DF2 and HSE06 are single points on the r²SCAN+rVV10 structures and lattice, and of those only rev-vdW-DF2 has dispersion. The cell keeps the untreated lattice, so a modified layer can be strained. Energies have no zero-point, thermal or spin–orbit terms, and none is a barrier. These values haven't been checked against measurements. A rebuilt layer's shift of levels depends on the structure that its search ended in, which all the methods share. In 76 such layers a second search moved it by a mean 22% (0.24 eV) in r²SCAN+rVV10, and by up to 2 eV, with a change of sign. It moved 78 plain overlayers' shifts by a mean 4%, and seven of those by 0.05 to 0.5 eV."}], "members": [{"member": "1.1 per nm², or 1/6 for each (1×1) cell of the unreconstructed face", "r²SCAN+rVV10": 1.21, "RPBE": 1.19, "rev-vdW-DF2": 1.16, "HSE06": 1.28}, {"member": "2.2 per nm², or 1/3 for each (1×1) cell of the unreconstructed face", "r²SCAN+rVV10": 2.41, "RPBE": 2.37, "rev-vdW-DF2": 2.31, "HSE06": 2.56}, {"member": "3.2 per nm², or 1/2 for each (1×1) cell of the unreconstructed face", "r²SCAN+rVV10": 3.55, "RPBE": 3.47, "rev-vdW-DF2": 3.38, "HSE06": 3.76}, {"member": "4.3 per nm², or 2/3 for each (1×1) cell of the unreconstructed face", "r²SCAN+rVV10": 2.25, "RPBE": 2.23, "rev-vdW-DF2": 2.14, "HSE06": 2.44}, {"member": "6.5 per nm², or 1 for each (1×1) cell of the unreconstructed face", "r²SCAN+rVV10": 1.96, "RPBE": 1.94, "rev-vdW-DF2": 1.85, "HSE06": 2.17}], "agreement": {"margin": 0.03, "all methods": {"on_each_member's_sign": {"agree": 5, "disagree": 0}, "on_each_pair's_order": {"agree": 10, "disagree": 0}}, "RPBE against r²SCAN+rVV10": {"on_each_member's_sign": {"agree": 5, "disagree": 0}, "on_each_pair's_order": {"agree": 10, "disagree": 0}, "mean_difference": -0.036, "mean_absolute_difference_as_percent_of_the_mean_size": 1.6, "mean_absolute_difference_in_changes_between_members_as_percent_of_their_mean_size": 2.7}, "rev-vdW-DF2 against r²SCAN+rVV10": {"on_each_member's_sign": {"agree": 5, "disagree": 0}, "on_each_pair's_order": {"agree": 10, "disagree": 0}, "mean_difference": -0.108, "mean_absolute_difference_as_percent_of_the_mean_size": 4.7, "mean_absolute_difference_in_changes_between_members_as_percent_of_their_mean_size": 4.9}, "HSE06 against r²SCAN+rVV10": {"on_each_member's_sign": {"agree": 5, "disagree": 0}, "on_each_pair's_order": {"agree": 10, "disagree": 0}, "mean_difference": 0.166, "mean_absolute_difference_as_percent_of_the_mean_size": 7.3, "mean_absolute_difference_in_changes_between_members_as_percent_of_their_mean_size": 6.6}}}, {"quantity": "the energy to take off AlF₃(g), in eV", "methods_and_checks": ["r²SCAN+rVV10. Each value is one local removal from the lowest structure that a search found, with ligands from within 5 Å. What stays behind was only relaxed, so a value is an upper bound, and can jump by several eV between members with the atom that was within reach and how well its hole heals. All the methods share those structures, so their agreement doesn't make such a jump a trend in etching. None has been checked against a measurement. RPBE, rev-vdW-DF2 and HSE06 are single points on the r²SCAN+rVV10 structures and lattice, and of those only rev-vdW-DF2 has dispersion. The cell keeps the untreated lattice, so a modified layer can be strained. Energies have no zero-point, thermal or spin–orbit terms, and none is a barrier."], "members": [{"member": "1.1 per nm², or 1/6 for each (1×1) cell of the unreconstructed face", "note": "Bonds cut: 3 Al–N and 3 Al–F. It had 1 of its 3 ligands, and took 2 from other atoms.", "r²SCAN+rVV10": 8.42, "RPBE": 6.69, "rev-vdW-DF2": 7.66, "HSE06": 7.82}, {"member": "2.2 per nm², or 1/3 for each (1×1) cell of the unreconstructed face", "note": "Bonds cut: 3 Al–N and 3 Al–F. It had 1 of its 3 ligands, and took 2 from other atoms.", "r²SCAN+rVV10": 7.91, "RPBE": 6.21, "rev-vdW-DF2": 7.16, "HSE06": 7.29}, {"member": "3.2 per nm², or 1/2 for each (1×1) cell of the unreconstructed face", "note": "Bonds cut: 3 Al–N and 4 Al–F. It had 1 of its 3 ligands, but by the net change it left 1 of those behind, and took 3 from other atoms.", "r²SCAN+rVV10": 6.71, "RPBE": 5.22, "rev-vdW-DF2": 6.07, "HSE06": 6.06}, {"member": "4.3 per nm², or 2/3 for each (1×1) cell of the unreconstructed face", "note": "Bonds cut: 1 Al–N and 1 Al–F. It had 3 of its 3 ligands already.", "r²SCAN+rVV10": 3.9, "RPBE": 2.66, "rev-vdW-DF2": 3.44, "HSE06": 3.31}, {"member": "6.5 per nm², or 1 for each (1×1) cell of the unreconstructed face", "note": "Bonds cut: 1 Al–N and 5 Al–F. It had 3 of its 3 ligands, but by the net change it left 1 of those behind, and took 1 from other atoms.", "r²SCAN+rVV10": 3.4, "RPBE": 1.62, "rev-vdW-DF2": 2.8, "HSE06": 2.61}], "agreement": {"margin": 0.03, "all methods": {"on_each_member's_sign": {"agree": 5, "disagree": 0}, "on_each_pair's_order": {"agree": 10, "disagree": 0}}, "RPBE against r²SCAN+rVV10": {"on_each_member's_sign": {"agree": 5, "disagree": 0}, "on_each_pair's_order": {"agree": 10, "disagree": 0}, "mean_difference": -1.59, "mean_absolute_difference_as_percent_of_the_mean_size": 26.2, "mean_absolute_difference_in_changes_between_members_as_percent_of_their_mean_size": 9.4}, "rev-vdW-DF2 against r²SCAN+rVV10": {"on_each_member's_sign": {"agree": 5, "disagree": 0}, "on_each_pair's_order": {"agree": 10, "disagree": 0}, "mean_difference": -0.642, "mean_absolute_difference_as_percent_of_the_mean_size": 10.6, "mean_absolute_difference_in_changes_between_members_as_percent_of_their_mean_size": 5.3}, "HSE06 against r²SCAN+rVV10": {"on_each_member's_sign": {"agree": 5, "disagree": 0}, "on_each_pair's_order": {"agree": 10, "disagree": 0}, "mean_difference": -0.65, "mean_absolute_difference_as_percent_of_the_mean_size": 10.7, "mean_absolute_difference_in_changes_between_members_as_percent_of_their_mean_size": 3.2}}}]}